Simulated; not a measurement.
{"material": "P4₂/mnm IrO₂(101) on P2₁/c ZrO₂(110)", "family": "metals on semiconductors and insulators", "design": {"substrate": "ZrO2", "film": "IrO2", "fit": 1}, "method": "One abrupt interface between two stoichiometric slabs in vacuum, at 0 K, with the film strained to the substrate. Indices are on the axes of each space group's standard setting. Each crystal was relaxed beforehand in r²SCAN+rVV10 in VASP. The learned potential PET-MAD ranked its faces and endings, and with D3 chose the arrangement, and but for magnetic metals and some other magnets set the film's thinning and inner displacements and each slab's far face, which DFT holds as they are. r²SCAN+rVV10 in our DFT code (PAW, 480 eV, dipole correction) relaxed up to 6 Å on each side of the interface, and the same atoms of each slab alone, for up to three pairs of endings. The values are those of the pair with the highest work of separation less the cost of its two cuts, which is the potential's less what the bare slabs gain in DFT. Band edges are those of the unstrained bulk crystals in HSE06, plus any spin–orbit shift from r²SCAN in VASP, lined up by the atoms' potentials in each slab's middle, and followed to the interface along any field there.", "check_against_measurements": {"summary": "The barriers were compared with published measurements on 249 pairs, whatever face was measured and with a pair's two barriers related by its measured gap, and were 0.45 eV off for electrons and 0.53 for holes (root mean square), with the largest misses on wide gaps. Their differences between two substrates under one metal beat predicting none, though for electrons only narrowly without the gaps of over 5 eV, but those between two metals on one substrate didn't: they were 0.44 eV off against 0.38, though 70% of those measured at 0.2 eV or more had the right sign. The works were compared with those of 62 pairs, mostly from liquid drops on ceramics or glass and then raised by 28% (the median by which the solid metals' calculated surface energies exceed their liquids' measured surface tensions), and were 0.76 J/m² too high on average, most of all on nitrides, SiC and diamond, and their differences were worse than predicting none (1.04 against 0.54 J/m²). The dipole is unchecked. Where two metals' barriers were calculated to differ by 0.65 eV or more, the measured difference was typically a third of that, so a ranking of metals is the calculation's, and may not hold in real contacts. The 25 electron barriers that were calculated at 0.6 eV or less, with 1.5 eV or more for holes, were 0.5 eV too low on average. About a fifth of the library was added after this comparison: most of its magnets, ordered alloys and semimetals, every crystal of over 24 atoms, and those with Pr, Nd or a noble gas. Eleven electron barriers with those metals, seven of them Cr's, were then 0.77 eV off, or 0.43 without Cr on BN, which was 2.2 eV too low. Three more were stopped unfinished.", "properties": {"electron barrier": {"bar": "missed, with an error in a change of substrate of 0.63 eV, against a bar of 0.40 and 1.31 for predicting no change", "least_change_taken_as_resolved": "0.65 eV"}, "hole barrier": {"bar": "missed, with an error in a change of substrate of 0.80 eV, against a bar of 0.40 and 1.71 for predicting no change", "least_change_taken_as_resolved": "0.8 eV"}}, "failed": {"a barrier's change between two metals on one substrate": "an error of 0.44 eV, against a bar of 0.40 and 0.38 for predicting no change", "work of separation": "an error in a change of 1.04 J/m², against a bar of 0.45 and 0.54 for predicting no change"}}, "known_limit": "Against measurements of liquid metals on crystals with a gap, this method's works of separation did worse than predicting no change. They are those of ideal, clean faces, and can be many times the measured ones, above all on diamond, SiC and nitrides.", "warnings": ["Nothing tests how far the two crystals would react in time, or whether this interface could be grown. Other faces, endings or oxygen contents can give very different values."], "substrate": {"formula": "ZrO2", "space_group": "P2_1/c", "lattice_lengths_A": [5.141, 5.22, 5.318], "face": "(110)", "cells_in_the_ending": 1, "outer_planes_before_relaxing": "ZrO₃, Zr at 0.5 Å, O at 0.8 Å, O at 1.5 Å", "on_the_relaxed_bare_face": "each element's outermost atom lies at a depth of 0.0 Å for O and 0.4 Å for Zr", "hse06_gap_eV": 5.2, "r2scan_rvv10_gap_without_spin_orbit_coupling_eV": 4.13, "spin_orbit_coupling_included": true, "bare_ionisation_energy_eV": 6.92, "bare_electron_affinity_eV": 1.72}, "film": {"formula": "IrO2", "space_group": "P4_2/mnm", "lattice_lengths_A": [4.47, 4.47, 3.159], "face": "(101)", "cells_in_the_ending": 1, "outer_planes_before_relaxing": "O₂, Ir₂ at 0.8 Å, O₂ at 1.6 Å, O₂ at 2.6 Å", "on_the_relaxed_bare_face": "each element's outermost atom lies at a depth of 0.0 Å for O and 0.7 Å for Ir", "note": "The lattice lengths are the unstrained crystal's, and the bare levels the strained film's.", "bare_work_function_eV": 5.38}, "fit": "3 cells of IrO₂(101) on 2 of ZrO₂(110), with [1-1-1] along [1-10], in 77.4 Å² and 210 atoms; the film is strained by +4.3% and +1.1% in the plane and −2.0% along its normal", "values": {"electron_barrier_eV": 2.56, "hole_barrier_eV": 2.64, "work_of_separation_J_per_m2": 1.61, "shortest_distance_across_A": 2.01, "interface_dipole_eV": 1.11}, "standard_errors": {}, "definitions": {"electron_barrier_eV": "The substrate's conduction edge less the Fermi level.", "hole_barrier_eV": "The Fermi level less the substrate's valence edge.", "work_of_separation_J_per_m2": "The energy to part the interface into two relaxed slabs, with the film still strained.", "shortest_distance_across_A": "The shortest distance between an atom of the substrate and one of the film.", "interface_dipole_eV": "How far joining raises the film's levels against the substrate's, from where a common vacuum level puts them."}, "search": ["the learned potential PET-MAD, with D3's dispersion, relaxed 32 placings, and has a work of separation of 1.62 J/m² for this one", "ZrO₂ ends, before relaxing and in one cell of its face, in ZrO₃, Zr at 0.5 Å, O at 0.8 Å, O at 1.5 Å", "IrO₂ ends, before relaxing and in one cell of its face, in O₂, Ir₂ at 0.8 Å, O₂ at 1.6 Å, O₂ at 2.6 Å"], "other_endings": [], "bonding": "shortest distance across 2.01 Å (O–Zr, the film's atom first); contacts within 1.17 times their covalent radii and 0.7 Å of both atoms' shortest: O–Zr 5.2 per nm² at 2.01–2.25 Å, Ir–O 6.5 per nm² at 2.07–2.25 Å", "structure": {"cell_A": [[-0.831, 7.28, 0.0], [-10.636, 0.0, 0.0], [0.0, 0.0, 43.2]], "symbols": "O O O Zr Zr O O Zr Zr O O O O O O Zr Zr O O Zr Zr O O O O O O Zr Zr O O Zr Zr O O O O O O Zr Zr O O Zr Zr O O O O O O Zr Zr O O Zr Zr O O O O O O Zr Zr O O Zr Zr O O O O O O Zr Zr O O Zr Zr O O O O O O Zr Zr O O Zr Zr O O O O O O Zr Zr O O Zr Zr O O O O O O Zr Zr O O Zr Zr O O O O O Ir Ir O O O O Ir Ir O O O O Ir Ir O O O O Ir Ir O O O O Ir Ir O O O O Ir Ir O O O O Ir Ir O O O O Ir Ir O O O O Ir Ir O O O O Ir Ir O O O O Ir Ir O O O O Ir Ir O O O O Ir Ir O O O O Ir Ir O O O O Ir Ir O O", "substrate_atoms": 120, "positions_from_the_learned_potential_A": [[-2.54, 4.17, 6.78], [-5.06, 4.27, 6.84], [-2.24, 7.17, 6.91], [-3.88, 2.59, 7.15], [-3.78, 5.93, 7.28], [-4.01, 0.49, 7.12], [-10.88, 2.27, 8.28], [-1.21, 4.09, 8.41], [-0.38, 0.22, 8.56], [-2.88, 2.71, 8.81], [-5.26, 5.82, 8.87], [-2.62, 5.72, 8.99], [-1.58, 0.65, 10.34], [-4.23, 0.74, 10.42], [-1.22, 3.64, 10.51], [-3.87, 6.25, 10.65], [-2.95, 2.4, 10.85], [-3.88, 4.22, 11.09], [-5.62, 5.97, 11.82], [-0.36, 0.51, 12.13], [-5.62, 3.96, 12.32], [-2.96, 6.59, 12.43], [-4.39, 2.19, 12.54], [-1.73, 2.24, 12.59], [-1.59, 4.42, 13.98], [-4.25, 4.47, 14.03], [-0.36, 0.07, 14.14], [-3.02, 2.69, 14.25], [-2.96, 6.15, 14.44], [-3.02, 0.69, 14.75], [-4.79, 2.43, 15.46], [-5.68, 4.26, 15.77], [-4.79, 0.43, 15.96], [-2.13, 3.06, 16.07], [-4.39, 5.93, 16.17], [-1.73, 5.98, 16.23], [-0.76, 0.88, 17.62], [-3.42, 0.94, 17.67], [-5.68, 3.81, 17.78], [-3.02, 6.44, 17.89], [-2.13, 2.61, 18.08], [-3.02, 4.44, 18.39], [-4.81, 6.17, 19.14], [-4.84, 0.72, 19.46], [-4.79, 4.13, 19.61], [-2.17, 6.87, 19.7], [-3.53, 2.31, 19.79], [-0.88, 2.49, 19.88], [-0.8, 4.71, 21.18], [-3.47, 4.31, 21.29], [-4.84, 0.3, 21.53], [-2.04, 2.94, 21.62], [-2.06, 6.36, 21.64], [-2.04, 1.0, 22.12], [-4.02, 2.52, 23.33], [-4.88, 4.49, 23.02], [-3.69, 0.51, 23.28], [-1.35, 3.64, 23.45], [-3.59, 6.01, 22.83], [-0.91, 6.45, 23.54], [-7.86, 4.17, 6.78], [-10.38, 4.27, 6.84], [-7.55, 7.17, 6.91], [-9.2, 2.59, 7.15], [-9.1, 5.93, 7.28], [-9.33, 0.49, 7.12], [-5.56, 2.27, 8.28], [-6.53, 4.09, 8.41], [-5.7, 0.22, 8.56], [-8.2, 2.71, 8.81], [-10.58, 5.82, 8.87], [-7.94, 5.72, 8.99], [-6.9, 0.65, 10.34], [-9.55, 0.74, 10.42], [-6.54, 3.64, 10.51], [-9.19, 6.25, 10.65], [-8.27, 2.4, 10.85], [-9.2, 4.22, 11.09], [-10.94, 5.97, 11.82], [-5.68, 0.51, 12.13], [-10.94, 3.96, 12.32], [-8.28, 6.59, 12.43], [-9.71, 2.19, 12.54], [-7.05, 2.24, 12.59], [-6.91, 4.42, 13.98], [-9.57, 4.47, 14.03], [-5.68, 0.07, 14.14], [-8.34, 2.69, 14.25], [-8.28, 6.15, 14.44], [-8.34, 0.69, 14.75], [-10.11, 2.43, 15.46], [-11.0, 4.26, 15.77], [-10.11, 0.43, 15.96], [-7.45, 3.06, 16.07], [-9.71, 5.93, 16.17], [-7.05, 5.98, 16.23], [-6.08, 0.88, 17.62], [-8.74, 0.94, 17.67], [-10.99, 3.81, 17.78], [-8.34, 6.44, 17.89], [-7.45, 2.61, 18.08], [-8.34, 4.44, 18.39], [-10.15, 6.18, 19.02], [-10.14, 0.76, 19.36], [-10.09, 4.19, 19.57], [-7.54, 6.92, 19.79], [-8.85, 2.41, 19.79], [-6.22, 2.5, 19.9], [-6.09, 4.69, 21.28], [-8.75, 4.79, 21.16], [-10.13, 0.31, 21.34], [-7.57, 3.07, 21.59], [-7.48, 6.48, 21.78], [-7.43, 1.18, 22.24], [-9.49, 2.76, 22.48], [-10.15, 4.68, 22.88], [-9.4, 0.84, 23.16], [-7.17, 4.11, 23.5], [-9.1, 6.38, 23.01], [-5.73, 6.27, 23.89], [-3.44, 0.92, 36.42], [-6.11, 6.0, 36.41], [-5.14, 0.46, 35.65], [-5.77, 4.25, 35.65], [-4.01, 5.12, 34.91], [-1.31, 0.03, 34.93], [-6.26, 4.89, 33.88], [-4.37, 0.32, 33.88], [-8.08, 4.64, 33.15], [-4.63, 5.83, 33.15], [-3.04, 6.78, 32.36], [-4.12, 4.08, 32.37], [-5.29, 6.54, 31.38], [-7.17, 4.36, 31.37], [-7.08, 6.24, 30.6], [-2.84, 0.17, 30.6], [-5.05, 3.55, 29.85], [-3.1, 5.69, 29.84], [-3.46, 0.83, 28.82], [-6.24, 5.98, 28.83], [-5.28, 0.61, 28.1], [-5.67, 4.24, 28.1], [-4.09, 5.29, 27.39], [-1.21, 0.02, 27.32], [-6.28, 4.88, 26.34], [-4.53, 0.41, 26.31], [-4.39, 2.32, 25.49], [-4.77, 5.94, 25.68], [-3.25, 7.03, 24.98], [-4.18, 4.22, 24.96], [-11.09, 5.77, 36.42], [-2.29, 3.57, 36.41], [-2.15, 5.32, 35.65], [-1.95, 1.82, 35.65], [-10.83, 2.7, 34.91], [-8.96, 4.89, 34.93], [-2.43, 2.47, 33.88], [-1.38, 5.18, 33.88], [-4.26, 2.21, 33.15], [-0.81, 3.4, 33.15], [-9.85, 4.35, 32.36], [-0.3, 1.66, 32.37], [-1.47, 4.11, 31.38], [-3.35, 1.93, 31.37], [-3.25, 3.81, 30.6], [-10.48, 5.02, 30.6], [-1.23, 1.12, 29.81], [-9.95, 3.26, 29.81], [-11.09, 5.62, 28.8], [-2.43, 3.52, 28.8], [-2.25, 5.4, 28.05], [-1.86, 1.78, 28.03], [-10.9, 2.74, 27.25], [-8.89, 4.84, 27.28], [-2.49, 2.42, 26.2], [-1.49, 5.08, 26.2], [-1.36, 6.97, 25.5], [-0.86, 3.28, 25.44], [-9.84, 4.24, 24.83], [-0.23, 1.53, 24.71], [-7.26, 3.35, 36.42], [-9.11, 1.14, 36.41], [-8.96, 2.89, 35.65], [-9.6, 6.68, 35.65], [-7.0, 0.27, 34.91], [-5.13, 2.46, 34.93], [-9.25, 0.04, 33.88], [-8.19, 2.75, 33.88], [-1.26, 7.07, 33.15], [-7.63, 0.97, 33.15], [-6.03, 1.93, 32.36], [-7.94, 6.51, 32.37], [-8.29, 1.68, 31.38], [-10.99, 6.78, 31.37], [-10.07, 1.38, 30.6], [-6.66, 2.6, 30.6], [-8.87, 5.96, 29.83], [-6.11, 0.85, 29.88], [-7.28, 3.24, 28.82], [-9.26, 1.09, 28.81], [-9.08, 2.97, 28.02], [-9.52, 6.6, 28.06], [-7.13, 0.38, 27.45], [-5.1, 2.48, 27.35], [-10.13, 7.19, 26.24], [-8.18, 2.68, 26.2], [-8.02, 4.58, 25.5], [-7.54, 0.89, 25.53], [-6.13, 1.83, 24.75], [-7.89, 6.45, 25.01]], "relaxed_positions_A": [[-2.54, 4.17, 6.78], [-5.06, 4.27, 6.84], [-2.24, 7.17, 6.91], [-3.88, 2.59, 7.15], [-3.78, 5.93, 7.28], [-4.01, 0.49, 7.12], [-10.88, 2.27, 8.28], [-1.21, 4.09, 8.41], [-0.38, 0.22, 8.56], [-2.88, 2.71, 8.81], [-5.26, 5.82, 8.87], [-2.62, 5.72, 8.99], [-1.58, 0.65, 10.34], [-4.23, 0.74, 10.42], [-1.22, 3.64, 10.51], [-3.87, 6.25, 10.65], [-2.95, 2.4, 10.85], [-3.88, 4.22, 11.09], [-5.62, 5.97, 11.82], [-0.36, 0.51, 12.13], [-5.62, 3.96, 12.32], [-2.96, 6.59, 12.43], [-4.39, 2.19, 12.54], [-1.73, 2.24, 12.59], [-1.59, 4.42, 13.98], [-4.25, 4.47, 14.03], [-0.36, 0.07, 14.14], [-3.02, 2.69, 14.25], [-2.96, 6.15, 14.44], [-3.02, 0.69, 14.75], [-4.79, 2.43, 15.46], [-5.68, 4.26, 15.77], [-4.79, 0.43, 15.96], [-2.13, 3.06, 16.07], [-4.39, 5.93, 16.17], [-1.73, 5.98, 16.23], [-0.76, 0.88, 17.62], [-3.42, 0.94, 17.67], [-5.68, 3.81, 17.78], [-3.02, 6.44, 17.89], [-2.13, 2.61, 18.08], [-3.02, 4.44, 18.39], [-4.81, 6.17, 19.14], [-4.84, 0.72, 19.46], [-4.78, 4.13, 19.61], [-2.18, 6.85, 19.7], [-3.53, 2.3, 19.79], [-0.87, 2.49, 19.89], [-0.79, 4.71, 21.19], [-3.48, 4.3, 21.29], [-4.85, 0.32, 21.52], [-2.05, 2.92, 21.63], [-2.07, 6.34, 21.65], [-2.06, 0.98, 22.1], [-3.99, 2.52, 23.32], [-4.9, 4.46, 23.02], [-3.69, 0.49, 23.28], [-1.35, 3.62, 23.45], [-3.61, 6.0, 22.83], [-0.91, 6.42, 23.53], [-7.86, 4.17, 6.78], [-10.38, 4.27, 6.84], [-7.55, 7.17, 6.91], [-9.2, 2.59, 7.15], [-9.1, 5.93, 7.28], [-9.33, 0.49, 7.12], [-5.56, 2.27, 8.28], [-6.53, 4.09, 8.41], [-5.7, 0.22, 8.56], [-8.2, 2.71, 8.81], [-10.58, 5.82, 8.87], [-7.94, 5.72, 8.99], [-6.9, 0.65, 10.34], [-9.55, 0.74, 10.42], [-6.54, 3.64, 10.51], [-9.19, 6.25, 10.65], [-8.27, 2.4, 10.85], [-9.2, 4.22, 11.09], [-10.94, 5.97, 11.82], [-5.68, 0.51, 12.13], [-10.94, 3.96, 12.32], [-8.28, 6.59, 12.43], [-9.71, 2.19, 12.54], [-7.05, 2.24, 12.59], [-6.91, 4.42, 13.98], [-9.57, 4.47, 14.03], [-5.68, 0.07, 14.14], [-8.34, 2.69, 14.25], [-8.28, 6.15, 14.44], [-8.34, 0.69, 14.75], [-10.11, 2.43, 15.46], [-11.0, 4.26, 15.77], [-10.11, 0.43, 15.96], [-7.45, 3.06, 16.07], [-9.71, 5.93, 16.17], [-7.05, 5.98, 16.23], [-6.08, 0.88, 17.62], [-8.74, 0.94, 17.67], [-10.99, 3.81, 17.78], [-8.34, 6.44, 17.89], [-7.45, 2.61, 18.08], [-8.34, 4.44, 18.39], [-10.15, 6.18, 19.03], [-10.15, 0.76, 19.36], [-10.09, 4.19, 19.57], [-7.55, 6.91, 19.79], [-8.85, 2.4, 19.79], [-6.22, 2.5, 19.91], [-6.09, 4.69, 21.27], [-8.75, 4.78, 21.16], [-10.15, 0.32, 21.34], [-7.56, 3.05, 21.57], [-7.47, 6.48, 21.78], [-7.42, 1.17, 22.27], [-9.47, 2.74, 22.48], [-10.14, 4.66, 22.89], [-9.42, 0.81, 23.14], [-7.12, 4.05, 23.5], [-9.09, 6.36, 23.03], [-5.78, 6.28, 23.85], [-3.42, 0.92, 36.38], [-6.1, 6.0, 36.37], [-5.12, 0.46, 35.62], [-5.75, 4.25, 35.61], [-3.99, 5.12, 34.87], [-1.29, 0.03, 34.89], [-6.24, 4.89, 33.85], [-4.35, 0.32, 33.84], [-8.06, 4.64, 33.11], [-4.61, 5.83, 33.11], [-3.02, 6.78, 32.33], [-4.1, 4.08, 32.33], [-5.28, 6.54, 31.34], [-7.15, 4.36, 31.34], [-7.06, 6.24, 30.56], [-2.82, 0.17, 30.56], [-5.04, 3.56, 29.83], [-3.08, 5.69, 29.82], [-3.44, 0.84, 28.79], [-6.23, 6.0, 28.8], [-5.26, 0.63, 28.08], [-5.66, 4.25, 28.08], [-4.07, 5.29, 27.38], [-1.19, 0.02, 27.32], [-6.27, 4.89, 26.33], [-4.47, 0.44, 26.3], [-4.34, 2.36, 25.51], [-4.76, 5.96, 25.66], [-3.21, 7.05, 24.96], [-4.17, 4.24, 24.95], [-11.07, 5.78, 36.38], [-2.27, 3.57, 36.37], [-2.13, 5.32, 35.62], [-1.93, 1.82, 35.61], [-10.81, 2.7, 34.87], [-8.94, 4.89, 34.89], [-2.41, 2.47, 33.85], [-1.36, 5.18, 33.84], [-4.24, 2.21, 33.11], [-0.79, 3.4, 33.11], [-9.84, 4.35, 32.33], [-0.28, 1.66, 32.33], [-1.45, 4.11, 31.34], [-3.33, 1.93, 31.34], [-3.23, 3.81, 30.56], [-10.46, 5.02, 30.56], [-1.21, 1.12, 29.8], [-9.93, 3.26, 29.79], [-11.07, 5.62, 28.77], [-2.41, 3.53, 28.77], [-2.24, 5.41, 28.03], [-1.84, 1.78, 28.01], [-10.88, 2.74, 27.25], [-8.88, 4.86, 27.27], [-2.48, 2.46, 26.21], [-1.47, 5.09, 26.2], [-1.34, 6.97, 25.49], [-0.83, 3.29, 25.44], [-9.82, 4.25, 24.83], [-0.19, 1.53, 24.7], [-7.24, 3.35, 36.38], [-9.09, 1.14, 36.37], [-8.95, 2.89, 35.62], [-9.58, 6.68, 35.61], [-6.99, 0.27, 34.87], [-5.12, 2.46, 34.89], [-9.23, 0.04, 33.85], [-8.17, 2.75, 33.84], [-1.25, 7.07, 33.11], [-7.61, 0.98, 33.11], [-6.01, 1.93, 32.33], [-7.92, 6.51, 32.33], [-8.27, 1.68, 31.34], [-10.98, 6.79, 31.34], [-10.05, 1.38, 30.56], [-6.64, 2.6, 30.56], [-8.86, 5.96, 29.8], [-6.09, 0.84, 29.85], [-7.27, 3.25, 28.79], [-9.24, 1.1, 28.78], [-9.06, 2.97, 28.0], [-9.51, 6.61, 28.03], [-7.13, 0.42, 27.44], [-5.06, 2.5, 27.36], [-10.11, 7.23, 26.23], [-8.14, 2.69, 26.22], [-8.01, 4.58, 25.51], [-7.48, 0.9, 25.57], [-6.07, 1.82, 24.83], [-7.89, 6.44, 25.04]], "largest_force_eV_per_A": 0.05}, "run_times": ["structure search with the learned potential PET-MAD and D3 (210 atoms): 582 s on 16 vCPUs (AMD EPYC).", "r²SCAN+rVV10 potentials and edges of a bulk crystal in our DFT code (12 atoms): 6 s on 16 vCPUs (AMD EPYC).", "HSE06 band edges of a bulk crystal in our DFT code (12 atoms): 7 s on 16 vCPUs (AMD EPYC).", "r²SCAN+rVV10 relaxation of a slab in our DFT code, 3 runs (90 to 210 atoms): 41 to 637 s each on 16 vCPUs (AMD EPYC).", "r²SCAN+rVV10 single point of a slab in our DFT code (210 atoms): 286 s on 60 vCPUs (AMD EPYC).", "r²SCAN+rVV10 single point of a slab in our DFT code, 2 runs (90 to 120 atoms): 88 to 93 s each on 16 vCPUs (AMD EPYC)."]}